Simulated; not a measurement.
{"series": "Pairs of a vacancy of Si with a defect on a site of C in 4H-SiC, at the charge 0", "what_changes": "the partner", "about": "These values are gathered from the members' own records, and the series may have further members that aren't given here. A pair of members is compared in the methods that have both. The methods disagree on it if two put it in opposite orders, each by more than any stated margin, and it's otherwise too close to tell if one is within that margin. Signs are counted likewise. A percentage is null where the mean size is within the margin. Agreement between methods doesn't show that they're right.", "quantities": [{"quantity": "the relaxation volume, in Å³", "methods_and_checks": ["Plane-wave PAW DFT, from supercells' stresses, with each method on its own lattice. Against measurements, and as a share of their mean size, HSE06 missed the volumes of 12 dopants in Si, Ge, GaAs and diamond by 20% on average, the pressure shifts of 16 levels in Si, Ge, GaAs and InP by 19%, and the traceless dipoles of 6 defects in Si and diamond by 26%, with every clear sign right. Most of those levels' shifts are largely the band's own. No other host was checked, and so no oxide or nitride."], "members": [{"member": "Cl on a site of C", "HSE06": 7.7, "DD-r²SCAN": 7.8, "r²SCAN": 7.8}, {"member": "F on a site of C", "HSE06": 3.6, "DD-r²SCAN": 3.5, "r²SCAN": 3.6}, {"member": "N on a site of C", "HSE06": 0.7, "DD-r²SCAN": 0.6, "r²SCAN": 0.4}, {"member": "O on a site of C", "HSE06": -0.7, "DD-r²SCAN": -0.9, "r²SCAN": -0.7}, {"member": "S on a site of C", "HSE06": 7.5, "DD-r²SCAN": 7.7, "r²SCAN": 7.8}, {"member": "a vacancy of C", "HSE06": -1.4, "DD-r²SCAN": -1.2, "r²SCAN": -1.0}], "agreement": {"margin": 0.7, "all methods": {"on_each_member's_sign": {"agree": 4, "disagree": 0, "too_close_to_tell": 2}, "on_each_pair's_order": {"agree": 13, "disagree": 0, "too_close_to_tell": 2}}, "DD-r²SCAN against HSE06": {"on_each_member's_sign": {"agree": 4, "disagree": 0, "too_close_to_tell": 2}, "on_each_pair's_order": {"agree": 13, "disagree": 0, "too_close_to_tell": 2}, "mean_difference": 0.0167, "mean_absolute_difference_as_percent_of_the_mean_size": 4.2, "mean_absolute_difference_in_changes_between_members_as_percent_of_their_mean_size": 4.2}, "r²SCAN against HSE06": {"on_each_member's_sign": {"agree": 4, "disagree": 0, "too_close_to_tell": 2}, "on_each_pair's_order": {"agree": 13, "disagree": 0, "too_close_to_tell": 2}, "mean_difference": 0.0833, "mean_absolute_difference_as_percent_of_the_mean_size": 5.1, "mean_absolute_difference_in_changes_between_members_as_percent_of_their_mean_size": 6.2}}}]}